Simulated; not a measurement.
{"property": "local vibrational modes of a defect", "host": "zinc-blende InP", "formula": "InP", "defect": "Si on a site of In paired with a vacancy of P", "symbol": "Si_In–v_P", "charge": "0", "space_group_of_the_host": "F-43m", "series": ["Local modes of Si on a site of In paired with another defect, in zinc-blende InP", "Local modes of Si_In–v_P in zinc-blende InP, by charge", "Local modes of Si_In–v_P(0) across hosts"], "method": "Every value is calculated by DFT, and not measured, in the plane-wave PAW program VASP 6.6.1, and is in the meta-GGA r²SCAN unless it's under another method's name. The cell has 64 sites, on the lattice of r²SCAN in our DFT code, with a shifted 2×2×2 k-mesh, a cutoff of 500 eV and the PAW files In_d, P_GW and Si. Each run began with a rough one in PBEsol. The form and spin that it starts from were the lowest at this charge in HSE06, in a search of many sites, shapes and spins in our DFT code, on an earlier build, in which this charge is stable for some Fermi levels. That leaves out states whose carrier spreads into the host's bands. Such a search misses a lower form in about 4% of cases. r²SCAN relaxed that start, and moved the light atom (Si#1) by ±0.02 Å along three axes. The other force constants began as the perfect supercell's in r²SCAN, with guessed springs for new bonds. Those that a local mode needs were then calculated, by further moves along it, until at least 95% of it lay along calculated moves. That analysis is by our own code. To compare methods, r²SCAN, the screened hybrid HSE06 and the GGAs PBEsol and RPBE were each set to relax the defect in a cell of 64 sites with one k-point, and to move it there along the highest of those modes, up to three (only the highest of a degenerate set), allowing for a small change in their shape. All keep that one lattice. Each method's own would change its values. There is no dispersion term, spin–orbit coupling, temperature or zero-point expansion of the lattice.", "lab_check": "For modes of heavier atoms, r²SCAN passed a check against 45 measured lines in semiconductors, with none in an oxide. It found no mode for one. Its harmonic values of the rest were 2.0% off on average and 9% at worst, and its changes between defects in one host were 8% off, with the right sign in 269 of the 270 that were over 3%. HSE06 was about 2% off, and PBEsol and RPBE 3 to 4% too low. Over both H and heavier atoms, 45 isotope shifts were 4.6% off. Most of the measured lines were read in abstracts, reviews and tables, and no mode in a gap of the host's bands was among them.", "known_error": "No larger cell was tried in this host. In silicon, a cell of this size with this k-mesh mostly gave wavenumbers up to 3% lower than one of 216 sites, and another structure for H beside Pt or Ag. Harder PAW files at 950 eV changed 115 defects' modes by 0.5% on average and 7% at most. Moving every atom changed three defects' by at most 0.2%. A mode near a band's edge can count as local in one cell and not in another, and one can be missed if it's weakly localised, above all in a gap, or if it lies mostly on a displaced neighbour. Under 1,000 cm⁻¹ HSE06's values, which come from its forces, are now and then rough. ", "definitions": "A local mode here lies outside the perfect crystal's phonon bands (over 1% above their top, or in a gap and 2.5% clear of them), and has at least 30% of its kinetic energy on the light atoms and their neighbours. The defect's other atoms may have modes of their own, which are given apart, and only where they were calculated and lie over 2% above the bands. The point group is that of the atoms within about 3 Å of the defect, to 0.05 Å. Modes that it makes degenerate are given as one, at their mean, since the cell's shape and its k-points can split them, and can lower the point group too. Wavenumbers are harmonic unless they're called anharmonic, and are for each element's commonest isotope. Whether a mode shows in infrared absorption or Raman scattering isn't calculated. A light atom's force constants and own wavenumbers are with every other atom held, along its three principal axes, and aren't lines of a spectrum. Its quartiles are those of the wavenumbers among which its kinetic energy along that axis is shared once all atoms move. Inside the host's bands these are rough, since they rest mostly on the perfect crystal's force constants, and are no sharp lines. A small v is a vacancy.", "notes": ["In the run with a net spin of 2 μB the energy stopped changing before the density was self-consistent, so that energy is rough."], "structure_in_r²SCAN": {"shape": "One Si lies on a 4-fold site of In, with 3 P at 2.36 to 2.38 Å. A 4-fold site of P is empty, 2.45 Å from the Si. Of the host's other atoms, these have drawn together: In–In from 4.18 to 3.10 Å.", "point_group": "Cs", "atoms_Å": {"Si#1": "0.000 0.000 0.000", "P#2": "1.422 -1.464 -1.188", "P#3": "1.422 1.188 1.464", "P#4": "-1.234 -1.440 1.439", "In#5": "2.961 -0.122 3.051", "In#6": "-2.858 -0.084 2.960", "In#7": "2.962 -3.051 0.122", "In#8": "0.048 -3.023 3.023", "In#9": "-2.858 -2.960 0.082", "In#10": "-0.010 2.804 2.917"}, "largest_force_left_eV/Å": 0.009}, "electrons_in_r²SCAN": {"net_spin_μB": 0, "least_gap_within_one_spin_at_the_k_point_eV": 0.66, "energies_of_other_net_spins_above_it_unrelaxed_with_64_sites_and_one_k_point_eV": {"2 μB": 1.2}}, "top_of_the_host's_phonon_bands_in_r²SCAN": "341 cm⁻¹, from the force constants of a perfect cell of 216 sites. Those lack the long-range field of the longest longitudinal optical waves, which may lie higher, or in a gap. Without that field a gap among the optical bands can also close, and a mode in it then isn't listed.", "local_modes": [{"r²SCAN_wavenumber_cm⁻¹": 376, "degeneracy": 1, "lies": "10% above the host's phonon bands", "shares_of_its_kinetic_energy": {"Si#1": 0.4, "P#3": 0.28, "P#2": 0.25}, "moves_for_a_longest_of_1": {"Si#1": "-0.02 -0.70 -0.71", "P#2": "-0.44 0.60 0.12", "P#3": "0.47 0.11 0.63", "P#4": "0.01 0.15 0.15"}, "changes_of_bonds_with_those_moves": {"Si#1–P#2": -1.49, "Si#1–P#3": 1.53}, "direction_of_Si#1's_move": "1° from a ⟨110⟩ direction", "isotopes_in_r²SCAN": [{"change": "³⁰Si in place of ²⁸Si at Si#1", "wavenumber_cm⁻¹": 371, "shift_cm⁻¹": -4.9}], "by_method_with_64_sites_and_one_k_point_cm⁻¹": {"r²SCAN": 372, "HSE06": 378, "PBEsol": 364, "RPBE": 376}, "methods'_range_as_%_of_their_mean": 3.6}, {"r²SCAN_wavenumber_cm⁻¹": 367, "degeneracy": 1, "lies": "7% above the host's phonon bands", "shares_of_its_kinetic_energy": {"Si#1": 0.37, "P#4": 0.2, "P#2": 0.18, "P#3": 0.17}, "moves_for_a_longest_of_1": {"Si#1": "0.94 0.23 -0.26", "P#2": "-0.61 0.29 0.01", "P#3": "-0.59 -0.01 -0.27", "P#4": "-0.20 -0.46 0.48"}, "changes_of_bonds_with_those_moves": {"Si#1–P#2": -1.1, "Si#1–P#3": -1.05, "Si#1–P#4": 1.45}, "direction_of_Si#1's_move": "20° from a ⟨100⟩ direction", "isotopes_in_r²SCAN": [{"change": "³⁰Si in place of ²⁸Si at Si#1", "wavenumber_cm⁻¹": 362, "shift_cm⁻¹": -4.4}], "by_method_with_64_sites_and_one_k_point_cm⁻¹": {"r²SCAN": 370, "HSE06": 376, "PBEsol": 365, "RPBE": 376}, "methods'_range_as_%_of_their_mean": 3.1}, {"r²SCAN_wavenumber_cm⁻¹": 349, "degeneracy": 1, "lies": "2% above the host's phonon bands, but so near them that the longest longitudinal optical waves, which the cell lacks, may reach it", "shares_of_its_kinetic_energy": {"P#4": 0.27, "Si#1": 0.21, "P#2": 0.14, "P#3": 0.13}, "moves_for_a_longest_of_1": {"Si#1": "-0.23 0.64 -0.62", "P#2": "0.31 -0.49 0.41", "P#3": "0.31 -0.40 0.47", "P#4": "0.29 -0.69 0.66", "In#5": "-0.05 0.03 -0.05", "In#6": "-0.02 0.04 0.02", "In#7": "-0.05 0.05 -0.03", "In#8": "-0.04 0.06 -0.07"}, "changes_of_bonds_with_those_moves": {"Si#1–P#2": 0.51, "Si#1–P#3": 0.47, "Si#1–P#4": 1.32}, "direction_of_Si#1's_move": "14° from a ⟨110⟩ direction", "isotopes_in_r²SCAN": [{"change": "³⁰Si in place of ²⁸Si at Si#1", "wavenumber_cm⁻¹": 346, "shift_cm⁻¹": -2.2}], "by_method_with_64_sites_and_one_k_point_cm⁻¹": {"r²SCAN": 348, "HSE06": 356, "PBEsol": 337, "RPBE": 347}, "methods'_range_as_%_of_their_mean": 5.4}, {"r²SCAN_wavenumber_cm⁻¹": 210, "degeneracy": 1, "lies": "in the gap between the host's phonon bands, from 179 to 295 cm⁻¹", "shares_of_its_kinetic_energy": {"Si#1": 0.56, "P#3": 0.09, "P#2": 0.08, "In#5": 0.06, "In#7": 0.06, "P#4": 0.04, "In#8": 0.04}, "moves_for_a_longest_of_1": {"Si#1": "-0.67 0.51 -0.53", "P#2": "-0.27 0.24 0.03", "P#3": "-0.27 -0.03 -0.25", "P#4": "-0.08 0.17 -0.18", "In#5": "0.11 -0.04 0.11", "In#7": "0.11 -0.11 0.04", "In#8": "0.03 -0.08 0.09"}, "changes_of_bonds_with_those_moves": {"Si#1–P#2": 0.13, "Si#1–P#3": 0.14, "Si#1–P#4": 0.11}, "direction_of_Si#1's_move": "7° from a ⟨111⟩ direction", "isotopes_in_r²SCAN": [{"change": "³⁰Si in place of ²⁸Si at Si#1", "wavenumber_cm⁻¹": 206, "shift_cm⁻¹": -4.1}]}, {"r²SCAN_wavenumber_cm⁻¹": 193, "degeneracy": 1, "lies": "in the gap between the host's phonon bands, from 179 to 295 cm⁻¹", "shares_of_its_kinetic_energy": {"Si#1": 0.33, "P#4": 0.14, "In#8": 0.11, "In#9": 0.07, "In#6": 0.06, "P#2": 0.03, "P#3": 0.03}, "moves_for_a_longest_of_1": {"Si#1": "0.68 0.50 -0.53", "P#2": "0.22 -0.07 -0.17", "P#3": "0.22 0.15 0.06", "P#4": "0.28 0.40 -0.40", "In#5": "-0.07 0.05 -0.03", "In#6": "-0.14 0.06 0.15", "In#7": "-0.08 0.04 -0.05", "In#8": "0.11 -0.19 0.19", "In#9": "-0.15 -0.16 -0.05"}, "changes_of_bonds_with_those_moves": {"Si#1–P#2": -0.1, "Si#1–P#4": 0.35}, "direction_of_Si#1's_move": "8° from a ⟨111⟩ direction", "isotopes_in_r²SCAN": [{"change": "³⁰Si in place of ²⁸Si at Si#1", "wavenumber_cm⁻¹": 191, "shift_cm⁻¹": -2.2}]}, {"r²SCAN_wavenumber_cm⁻¹": 189, "degeneracy": 1, "lies": "in the gap between the host's phonon bands, from 179 to 295 cm⁻¹", "shares_of_its_kinetic_energy": {"Si#1": 0.29, "P#2": 0.1, "P#3": 0.1, "In#10": 0.07, "In#7": 0.07, "In#5": 0.06}, "moves_for_a_longest_of_1": {"Si#1": "0.00 -0.73 -0.69", "P#2": "0.27 -0.39 -0.31", "P#3": "-0.27 -0.32 -0.38", "P#4": "0.00 -0.13 -0.10", "In#5": "0.13 -0.09 0.17", "In#6": "-0.04 -0.02 0.09", "In#7": "-0.13 0.18 -0.10", "In#8": "0.00 0.05 0.04", "In#9": "0.04 0.10 -0.01", "In#10": "-0.07 0.18 0.17"}, "changes_of_bonds_with_those_moves": {"Si#1–P#2": -0.23, "Si#1–P#3": 0.23}, "direction_of_Si#1's_move": "2° from a ⟨110⟩ direction", "isotopes_in_r²SCAN": [{"change": "³⁰Si in place of ²⁸Si at Si#1", "wavenumber_cm⁻¹": 188, "shift_cm⁻¹": -1.8}]}], "light_atoms_in_r²SCAN": [{"atom": "Si#1", "neighbours_Å": {"P#2": 2.361, "P#3": 2.361, "P#4": 2.381}, "principal_axes": [{"axis": "0.00 0.71 0.71", "force_constant_eV/Å²": 7.89, "own_wavenumber_cm⁻¹": 277, "quartiles_cm⁻¹": [190, 190, 380]}, {"axis": "0.96 0.20 -0.21", "force_constant_eV/Å²": 7.51, "own_wavenumber_cm⁻¹": 270, "quartiles_cm⁻¹": [190, 210, 370]}, {"axis": "-0.29 0.68 -0.68", "force_constant_eV/Å²": 6.44, "own_wavenumber_cm⁻¹": 250, "quartiles_cm⁻¹": [210, 210, 320]}]}], "bonds_by_method_with_64_sites_and_one_k_point_Å": {"mean from Si#1 to P#2, P#3 and P#4": {"r²SCAN": 2.37, "HSE06": 2.374, "PBEsol": 2.376, "RPBE": 2.363}}, "host_crystal": {"primitive_cell_Å": ["2.9534 -2.9534 0.0000", "-2.9534 0.0000 -2.9533", "2.9534 2.9534 0.0000"], "supercell_matrices": {"64 sites": [[-2, -4, -2], [-2, 0, 2], [-2, 0, -2]]}}, "run_times": ["r²SCAN relaxation, force constants and local modes, in VASP, in the small cell, on a 2×2×2 k-mesh (63 atoms): 6,524 s on 32 vCPUs (AMD EPYC).", "r²SCAN relaxation and displacements, in VASP, in the small cell (63 atoms): 1,483 s on 16 vCPUs (Intel Xeon).", "HSE06 relaxation and displacements, in VASP, in the small cell (63 atoms): 4,157 s on 32 vCPUs (AMD EPYC).", "PBEsol relaxation and displacements, in VASP, in the small cell (63 atoms): 441 s on 16 vCPUs (Intel Xeon).", "RPBE relaxation and displacements, in VASP, in the small cell (63 atoms): 936 s on 16 vCPUs (Intel Xeon).", "r²SCAN single point at another spin, in VASP, in the small cell (63 atoms): 252 s on 16 vCPUs (Intel Xeon)."]}